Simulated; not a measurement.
{"material": "Fm-3m K₂SiF₆(111) on Fm-3m KI(110)", "family": "junctions of semiconductors and insulators", "design": {"substrate": "KI", "film": "K2SiF6", "fit": 1}, "method": "One abrupt interface between two stoichiometric slabs in vacuum, at 0 K, with the film strained to the substrate. Indices are on the axes of each space group's standard setting. Each crystal was relaxed beforehand in r²SCAN+rVV10 in VASP. The learned potential PET-MAD ranked its faces and endings, and with D3 chose the arrangement, and but for magnetic metals and some other magnets set the film's thinning and inner displacements and each slab's far face, which DFT holds as they are. r²SCAN+rVV10 in our DFT code (PAW, 480 eV, dipole correction) relaxed up to 6 Å on each side of the interface, and the same atoms of each slab alone, for up to three pairs of endings. The values are those of the pair with the highest work of separation less the cost of its two cuts, which is the potential's less what the bare slabs gain in DFT. Band edges are those of the unstrained bulk crystals in HSE06, plus any spin–orbit shift from r²SCAN in VASP, lined up by the atoms' potentials in each slab's middle, and followed to the interface along any field there.", "check_against_measurements": {"summary": "The valence offsets were compared with published measurements on 103 pairs, whatever face was measured, and the conduction offsets on 40, many of them derived from measured gaps. They were 0.91 and 0.93 eV off (root mean square). Half of the valence offsets were within 0.38 eV, but 19 missed by over 1 eV, and the worst by 3.9 eV. Sorted afterwards, those with a face that is said to be made neutral by a partly filled plane, or with a warning of a field, did no better than predicting no change, and those with a gap of over 6 eV were about 1.2 eV off. The work and the dipole are unchecked. About a fifth of the library was added after this comparison: most of its magnets, ordered alloys and semimetals, every crystal of over 24 atoms, and those with Pr, Nd or a noble gas.", "properties": {"valence offset": {"bar": "missed, with a mean error in a change of 0.92 eV, against a bar of 0.35 and 1.76 for predicting no change", "least_change_taken_as_resolved": "0.95 eV"}, "conduction offset": {"bar": "missed, with a mean error in a change of 0.70 eV, against a bar of 0.35 and 1.42 for predicting no change", "least_change_taken_as_resolved": "0.95 eV"}}}, "known_limit": "Our DFT code often warns that a k-mesh, which is shifted off Γ, lacks the crystal's symmetry. For 107 bulk crystals with that warning, the HSE06 gaps were within 0.1 eV of VASP's. Its effect on the slabs is untested.", "warnings": ["Nothing tests how far the two crystals would react in time, or whether this interface could be grown. Other faces, endings or oxygen contents can give very different values."], "substrate": {"formula": "KI", "space_group": "Fm-3m", "lattice_lengths_A": [7.013, 7.013, 7.013], "face": "(110)", "cells_in_the_ending": 1, "outer_planes_before_relaxing": "KI, KI at 2.5 Å", "on_the_relaxed_bare_face": "each element's outermost atom lies at a depth of 0.0 Å for I and 0.1 Å for K", "hse06_gap_eV": 4.71, "r2scan_rvv10_gap_without_spin_orbit_coupling_eV": 4.57, "spin_orbit_coupling_included": true, "bare_ionisation_energy_eV": 5.93, "bare_electron_affinity_eV": 1.22}, "film": {"formula": "K2SiF6", "space_group": "Fm-3m", "lattice_lengths_A": [7.905, 7.905, 7.905], "face": "(111)", "cells_in_the_ending": 1, "outer_planes_before_relaxing": "KF₃, Si at 1.1 Å, KF₃ at 2.2 Å", "on_the_relaxed_bare_face": "each element's outermost atom lies at a depth of 0.0 Å for K, 0.1 Å for F and 1.0 Å for Si", "note": "The lattice lengths are the unstrained crystal's, and the bare levels the strained film's.", "hse06_gap_eV": 10.2, "r2scan_rvv10_gap_without_spin_orbit_coupling_eV": 8.76, "spin_orbit_coupling_included": false, "bare_ionisation_energy_eV": 9.61, "bare_electron_affinity_eV": -0.6}, "fit": "5 cells of K₂SiF₆(111) on 4 of KI(110), with [1-21] along [1-10], in 139.1 Å² and 244 atoms; the film is strained by +2.4% and +0.4% in the plane and −0.8% along its normal", "values": {"valence_offset_eV": -4.4, "conduction_offset_eV": 1.09, "work_of_separation_J_per_m2": 0.2, "shortest_distance_across_A": 2.77, "interface_dipole_eV": -0.72, "alignment": "straddling (type I), with the lower conduction edge in KI and the higher valence edge in KI"}, "standard_errors": {}, "definitions": {"valence_offset_eV": "The film's valence edge less the substrate's.", "conduction_offset_eV": "The film's conduction edge less the substrate's.", "work_of_separation_J_per_m2": "The energy to part the interface into two relaxed slabs, with the film still strained.", "shortest_distance_across_A": "The shortest distance between an atom of the substrate and one of the film.", "interface_dipole_eV": "How far joining raises the film's levels against the substrate's, from where a common vacuum level puts them."}, "search": ["the learned potential PET-MAD, with D3's dispersion, relaxed 32 placings, and has a work of separation of 0.28 J/m² for this one", "KI ends, before relaxing and in one cell of its face, in KI, KI at 2.5 Å", "K₂SiF₆ ends, before relaxing and in one cell of its face, in KF₃, Si at 1.1 Å, KF₃ at 2.2 Å"], "other_endings": [], "bonding": "shortest distance across 2.77 Å (F–K, the film's atom first); contacts within 1.17 times their covalent radii and 0.7 Å of both atoms' shortest: F–K 4.3 per nm² at 2.77–3.02 Å, K–I 2.9 per nm² at 3.50–3.86 Å", "structure": {"cell_A": [[-9.918, 0.0, 0.0], [-4.959, -14.026, 0.0], [0.0, 0.0, 50.4]], "symbols": "K I K I K I K I K I K I K I K I K I K I K I K I K I K I K I K I K I K I K I K I K I K I K I K I K I K I K I K I K I K I K I K I K F F F Si F F F K K F F F Si F F F K K F F F Si F F F K K F F F Si F F F K K F F F Si F F F K K F F F Si F F F K K F F F Si F F F K K F F F Si F F F K K F F F Si F F F K K F F F Si F F F K K F F F Si F F F K K F F F Si F F F K K F F F Si F F F K K F F F Si F F F K K F F F Si F F F K K F F F Si F F F K K F F F Si F F F K K F F F Si F F F K K F F F Si F F F K K F F F Si F F F K", "substrate_atoms": 64, "positions_from_the_learned_potential_A": [[-7.44, -3.51, 7.36], [-7.43, -7.01, 7.25], [-9.91, -7.01, 9.67], [-9.92, -3.5, 9.71], [-7.44, -3.51, 12.19], [-7.44, -7.01, 12.19], [-9.92, -7.01, 14.67], [-9.92, -3.51, 14.67], [-7.44, -3.51, 17.15], [-7.44, -7.01, 17.15], [-9.92, -7.01, 19.63], [-9.92, -3.51, 19.63], [-7.41, -3.52, 22.04], [-7.46, -7.04, 22.11], [-9.99, -7.0, 24.61], [-9.86, -3.53, 24.35], [-2.48, -3.51, 7.36], [-12.39, -7.01, 7.25], [-4.96, -7.01, 9.67], [-4.96, -3.5, 9.71], [-2.48, -3.51, 12.19], [-2.48, -7.01, 12.19], [-4.96, -7.01, 14.67], [-4.96, -3.51, 14.67], [-2.48, -3.51, 17.15], [-12.4, -7.01, 17.15], [-4.96, -7.01, 19.63], [-4.96, -3.51, 19.63], [-2.47, -3.46, 22.1], [-2.5, -6.99, 22.12], [-5.03, -7.03, 24.59], [-4.96, -3.54, 24.39], [-7.44, -10.52, 7.36], [-7.43, -14.03, 7.25], [-9.91, -14.02, 9.67], [-9.92, -10.52, 9.71], [-7.44, -10.52, 12.19], [-7.44, -14.03, 12.19], [-9.92, -14.03, 14.67], [-9.92, -10.52, 14.67], [-7.44, -10.52, 17.15], [-2.48, 0.0, 17.15], [-9.92, -14.03, 19.63], [-9.92, -10.52, 19.63], [-7.42, -10.57, 22.1], [-2.48, -0.0, 22.23], [-5.15, -0.01, 24.68], [-9.9, -10.5, 24.39], [-12.4, -10.52, 7.36], [-12.39, -14.03, 7.25], [-14.87, -14.02, 9.67], [-4.96, -10.52, 9.71], [-12.4, -10.52, 12.19], [-12.4, -14.03, 12.19], [-4.96, -14.03, 14.67], [-4.96, -10.52, 14.67], [-12.4, -10.52, 17.15], [-7.44, 0.0, 17.15], [-4.96, -14.03, 19.63], [-4.96, -10.52, 19.63], [-12.37, -10.52, 22.05], [-7.49, -0.0, 22.14], [-9.74, -0.02, 25.12], [-4.9, -10.51, 24.35], [-9.35, -5.65, 43.15], [-6.75, -10.05, 43.1], [-9.61, -8.45, 43.09], [-6.75, -6.85, 43.09], [-11.01, -8.45, 42.14], [-10.33, -4.04, 41.14], [-7.44, -5.64, 41.15], [-10.32, -7.25, 41.15], [-7.72, -8.45, 40.97], [-11.01, -8.45, 38.65], [-8.42, -7.25, 38.52], [-6.33, -8.46, 38.52], [-8.4, -9.64, 38.53], [-7.72, -8.45, 37.54], [-7.01, -9.65, 36.56], [-9.1, -8.44, 36.56], [-7.03, -7.26, 36.56], [-9.38, -5.64, 36.43], [-7.7, -8.45, 34.13], [-10.07, -4.45, 34.0], [-7.98, -5.65, 34.0], [-10.05, -6.84, 34.0], [-9.37, -5.64, 33.01], [-8.67, -6.84, 32.03], [-10.75, -5.64, 32.03], [-8.68, -4.45, 32.03], [-11.03, -8.45, 31.9], [-9.35, -5.62, 29.61], [-6.8, -10.17, 29.5], [-9.67, -8.33, 29.38], [-6.74, -7.04, 29.24], [-6.08, -5.76, 28.36], [-10.35, -4.03, 27.58], [-7.44, -5.76, 27.35], [-10.26, -7.23, 27.32], [-7.76, -8.69, 27.38], [-4.39, -8.45, 43.15], [-11.71, -12.85, 43.1], [-4.65, -11.26, 43.09], [-11.71, -9.66, 43.09], [-6.05, -11.26, 42.14], [-5.37, -6.84, 41.14], [-12.4, -8.45, 41.15], [-5.36, -10.06, 41.15], [-12.68, -11.26, 40.97], [-6.05, -11.26, 38.65], [-13.38, -10.06, 38.52], [-11.29, -11.26, 38.52], [-13.36, -12.45, 38.53], [-12.67, -11.25, 37.54], [-11.97, -12.45, 36.56], [-4.14, -11.25, 36.56], [-11.99, -10.06, 36.56], [-4.42, -8.45, 36.43], [-12.66, -11.26, 34.13], [-5.11, -7.25, 34.0], [-3.03, -8.46, 34.0], [-5.09, -9.64, 34.0], [-4.41, -8.45, 33.01], [-3.71, -9.65, 32.03], [-5.79, -8.44, 32.03], [-3.73, -7.26, 32.03], [-6.07, -11.25, 31.9], [-4.4, -8.49, 29.62], [-11.9, -12.86, 29.0], [-4.66, -11.32, 29.46], [-11.8, -9.46, 29.41], [-11.04, -8.34, 28.37], [-5.3, -6.86, 27.31], [-12.39, -8.33, 27.36], [-5.4, -10.07, 27.58], [-12.69, -11.04, 27.12], [-9.35, -0.04, 43.15], [-6.75, -4.44, 43.1], [-9.61, -2.84, 43.09], [-6.75, -1.24, 43.09], [-1.1, -2.84, 42.14], [-5.37, -12.45, 41.14], [-7.44, -0.03, 41.15], [-10.32, -1.64, 41.15], [-7.72, -2.84, 40.97], [-1.09, -2.84, 38.65], [-8.42, -1.64, 38.52], [-6.33, -2.85, 38.52], [-8.4, -4.03, 38.53], [-7.72, -2.84, 37.54], [-7.01, -4.04, 36.56], [-9.1, -2.83, 36.56], [-7.03, -1.65, 36.56], [-9.38, -0.03, 36.43], [-7.7, -2.84, 34.13], [-5.11, -12.86, 34.0], [-7.98, -0.04, 34.0], [-10.05, -1.23, 34.0], [-9.37, -0.03, 33.01], [-8.67, -1.23, 32.03], [-0.84, -0.02, 32.03], [-13.64, -12.87, 32.03], [-1.12, -2.84, 31.9], [-9.32, -0.04, 29.63], [-6.84, -4.64, 29.4], [-9.62, -2.78, 29.45], [-6.94, -1.23, 28.99], [-6.14, -0.03, 28.12], [-5.34, -12.51, 27.48], [-7.38, -0.02, 26.94], [-10.3, -1.59, 27.48], [-7.73, -3.05, 27.11], [-9.35, -11.26, 43.15], [-1.79, -1.63, 43.1], [-4.65, -0.04, 43.09], [-6.75, -12.46, 43.09], [-6.05, -0.03, 42.14], [-10.33, -9.65, 41.14], [-7.44, -11.25, 41.15], [-10.32, -12.86, 41.15], [-2.76, -0.03, 40.97], [-6.05, -0.04, 38.65], [-8.42, -12.86, 38.52], [-1.37, -0.04, 38.52], [-3.44, -1.23, 38.53], [-2.76, -0.03, 37.54], [-2.05, -1.23, 36.56], [-4.14, -0.02, 36.56], [-7.03, -12.87, 36.56], [-9.38, -11.25, 36.43], [-2.75, -0.04, 34.13], [-10.07, -10.06, 34.0], [-7.98, -11.26, 34.0], [-10.05, -12.45, 34.0], [-9.37, -11.25, 33.01], [-8.67, -12.45, 32.03], [-10.75, -11.25, 32.03], [-8.68, -10.06, 32.03], [-6.07, -0.03, 31.9], [-9.44, -11.23, 29.59], [-1.74, -1.55, 29.47], [-4.89, -0.04, 29.29], [-6.7, -12.56, 29.46], [-6.05, -11.32, 28.49], [-10.35, -9.63, 27.54], [-7.45, -11.36, 27.54], [-10.26, -12.87, 27.25], [-2.81, -0.04, 27.62], [-4.39, -2.84, 43.15], [-11.71, -7.24, 43.1], [-4.65, -5.65, 43.09], [-1.79, -4.05, 43.09], [-6.05, -5.65, 42.14], [-5.37, -1.23, 41.14], [-2.48, -2.84, 41.15], [-5.36, -4.45, 41.15], [-2.76, -5.64, 40.97], [-6.05, -5.65, 38.65], [-3.46, -4.45, 38.52], [-11.29, -5.65, 38.52], [-3.44, -6.84, 38.53], [-2.76, -5.64, 37.54], [-11.97, -6.84, 36.56], [-4.14, -5.64, 36.56], [-2.07, -4.45, 36.56], [-4.42, -2.84, 36.43], [-2.75, -5.65, 34.13], [-5.11, -1.64, 34.0], [-3.03, -2.85, 34.0], [-5.09, -4.03, 34.0], [-4.41, -2.84, 33.01], [-3.71, -4.04, 32.03], [-5.79, -2.83, 32.03], [-3.73, -1.65, 32.03], [-6.07, -5.64, 31.9], [-4.48, -2.86, 29.59], [-11.69, -7.06, 29.26], [-4.71, -5.78, 29.38], [-1.83, -3.93, 29.5], [-1.09, -2.78, 28.49], [-5.31, -1.21, 27.24], [-2.49, -2.74, 27.54], [-5.39, -4.46, 27.53], [-2.79, -5.42, 27.4]], "relaxed_positions_A": [[-7.44, -3.51, 7.36], [-7.43, -7.01, 7.25], [-9.91, -7.01, 9.67], [-9.92, -3.5, 9.71], [-7.44, -3.51, 12.19], [-7.44, -7.01, 12.19], [-9.92, -7.01, 14.67], [-9.92, -3.51, 14.67], [-7.44, -3.51, 17.15], [-7.44, -7.01, 17.15], [-9.92, -7.01, 19.63], [-9.92, -3.51, 19.63], [-7.41, -3.52, 22.04], [-7.48, -7.05, 22.15], [-9.99, -6.99, 24.57], [-9.86, -3.52, 24.35], [-2.48, -3.51, 7.36], [-12.39, -7.01, 7.25], [-4.96, -7.01, 9.67], [-4.96, -3.5, 9.71], [-2.48, -3.51, 12.19], [-2.48, -7.01, 12.19], [-4.96, -7.01, 14.67], [-4.96, -3.51, 14.67], [-2.48, -3.51, 17.15], [-12.4, -7.01, 17.15], [-4.96, -7.01, 19.63], [-4.96, -3.51, 19.63], [-2.48, -3.46, 22.09], [-2.51, -6.98, 22.15], [-5.04, -7.05, 24.56], [-4.96, -3.55, 24.43], [-7.44, -10.52, 7.36], [-7.43, -14.03, 7.25], [-9.91, -14.02, 9.67], [-9.92, -10.52, 9.71], [-7.44, -10.52, 12.19], [-7.44, -14.03, 12.19], [-9.92, -14.03, 14.67], [-9.92, -10.52, 14.67], [-7.44, -10.52, 17.15], [-2.48, 0.0, 17.15], [-9.92, -14.03, 19.63], [-9.92, -10.52, 19.63], [-7.44, -10.58, 22.09], [-2.46, -0.0, 22.43], [-5.21, -0.01, 24.66], [-9.91, -10.49, 24.43], [-12.4, -10.52, 7.36], [-12.39, -14.03, 7.25], [-14.87, -14.02, 9.67], [-4.96, -10.52, 9.71], [-12.4, -10.52, 12.19], [-12.4, -14.03, 12.19], [-4.96, -14.03, 14.67], [-4.96, -10.52, 14.67], [-12.4, -10.52, 17.15], [-7.44, 0.0, 17.15], [-4.96, -14.03, 19.63], [-4.96, -10.52, 19.63], [-12.36, -10.51, 22.04], [-7.51, -0.0, 22.16], [-9.73, -0.01, 24.98], [-4.9, -10.52, 24.36], [-9.35, -5.64, 43.12], [-6.75, -10.05, 43.06], [-9.62, -8.45, 43.05], [-6.75, -6.85, 43.06], [-11.02, -8.45, 42.1], [-10.33, -4.04, 41.11], [-7.44, -5.64, 41.11], [-10.32, -7.25, 41.11], [-7.72, -8.45, 40.93], [-11.01, -8.45, 38.62], [-8.42, -7.25, 38.49], [-6.33, -8.46, 38.49], [-8.4, -9.64, 38.49], [-7.72, -8.45, 37.5], [-7.01, -9.65, 36.52], [-9.1, -8.44, 36.52], [-7.03, -7.25, 36.52], [-9.38, -5.64, 36.39], [-7.71, -8.45, 34.09], [-10.07, -4.45, 33.96], [-7.99, -5.65, 33.96], [-10.05, -6.84, 33.96], [-9.37, -5.64, 32.98], [-8.67, -6.84, 32.0], [-10.76, -5.63, 31.99], [-8.69, -4.45, 32.0], [-11.04, -8.45, 31.87], [-9.35, -5.61, 29.56], [-6.81, -10.18, 29.49], [-9.67, -8.32, 29.41], [-6.73, -7.04, 29.25], [-6.08, -5.75, 28.38], [-10.35, -4.04, 27.6], [-7.43, -5.75, 27.37], [-10.25, -7.25, 27.33], [-7.76, -8.7, 27.33], [-4.39, -8.45, 43.12], [-11.71, -12.85, 43.06], [-4.66, -11.26, 43.05], [-11.71, -9.66, 43.06], [-6.06, -11.25, 42.1], [-5.37, -6.84, 41.11], [-12.4, -8.45, 41.11], [-5.36, -10.06, 41.11], [-12.68, -11.25, 40.93], [-6.05, -11.25, 38.62], [-13.38, -10.06, 38.49], [-11.29, -11.26, 38.49], [-13.36, -12.45, 38.49], [-12.68, -11.25, 37.5], [-11.97, -12.45, 36.52], [-4.14, -11.24, 36.52], [-11.99, -10.06, 36.52], [-4.42, -8.45, 36.39], [-12.66, -11.25, 34.09], [-5.11, -7.25, 33.96], [-3.03, -8.46, 33.96], [-5.09, -9.64, 33.96], [-4.41, -8.45, 32.98], [-3.71, -9.65, 32.0], [-5.8, -8.44, 31.99], [-3.73, -7.25, 32.0], [-6.08, -11.25, 31.87], [-4.4, -8.49, 29.56], [-11.87, -12.86, 29.04], [-4.68, -11.32, 29.48], [-11.8, -9.44, 29.43], [-11.03, -8.34, 28.39], [-5.29, -6.85, 27.32], [-12.39, -8.34, 27.38], [-5.39, -10.06, 27.6], [-12.66, -11.05, 27.07], [-9.35, -0.03, 43.12], [-6.75, -4.44, 43.06], [-9.62, -2.84, 43.05], [-6.75, -1.24, 43.06], [-1.1, -2.84, 42.1], [-5.37, -12.45, 41.11], [-7.44, -0.03, 41.11], [-10.32, -1.64, 41.11], [-7.72, -2.84, 40.93], [-1.09, -2.84, 38.62], [-8.42, -1.64, 38.49], [-6.33, -2.85, 38.49], [-8.4, -4.03, 38.49], [-7.72, -2.84, 37.5], [-7.01, -4.04, 36.52], [-9.1, -2.83, 36.52], [-7.03, -1.64, 36.52], [-9.38, -0.03, 36.39], [-7.71, -2.84, 34.09], [-5.11, -12.86, 33.96], [-7.99, -0.04, 33.96], [-10.05, -1.23, 33.96], [-9.37, -0.03, 32.98], [-8.67, -1.23, 32.0], [-0.84, -0.02, 31.99], [-13.65, -12.86, 32.0], [-1.12, -2.84, 31.87], [-9.32, -0.04, 29.58], [-6.84, -4.65, 29.43], [-9.64, -2.78, 29.48], [-6.91, -1.23, 29.03], [-6.12, -0.03, 28.15], [-5.32, -12.5, 27.48], [-7.38, -0.02, 26.98], [-10.28, -1.59, 27.49], [-7.7, -3.04, 27.07], [-9.35, -11.25, 43.12], [-1.79, -1.63, 43.06], [-4.66, -0.04, 43.05], [-6.75, -12.46, 43.06], [-6.06, -0.03, 42.1], [-10.33, -9.65, 41.11], [-7.44, -11.25, 41.11], [-10.32, -12.86, 41.11], [-2.76, -0.03, 40.93], [-6.05, -0.03, 38.62], [-8.42, -12.86, 38.49], [-1.37, -0.04, 38.49], [-3.44, -1.23, 38.49], [-2.76, -0.03, 37.5], [-2.06, -1.23, 36.52], [-4.14, -0.02, 36.52], [-7.03, -12.86, 36.52], [-9.38, -11.25, 36.39], [-2.75, -0.03, 34.09], [-10.07, -10.06, 33.96], [-7.99, -11.26, 33.96], [-10.05, -12.45, 33.96], [-9.37, -11.25, 32.98], [-8.67, -12.45, 32.0], [-10.76, -11.24, 31.99], [-8.69, -10.06, 32.0], [-6.08, -0.03, 31.87], [-9.42, -11.26, 29.53], [-1.76, -1.54, 29.44], [-4.85, -0.03, 29.3], [-6.72, -12.57, 29.44], [-6.05, -11.33, 28.48], [-10.36, -9.65, 27.57], [-7.44, -11.36, 27.52], [-10.25, -12.86, 27.27], [-2.77, -0.04, 27.48], [-4.39, -2.84, 43.12], [-11.71, -7.24, 43.06], [-4.66, -5.65, 43.05], [-1.8, -4.05, 43.06], [-6.06, -5.64, 42.1], [-5.37, -1.23, 41.11], [-2.48, -2.84, 41.11], [-5.36, -4.45, 41.11], [-2.76, -5.64, 40.93], [-6.05, -5.64, 38.62], [-3.46, -4.45, 38.49], [-11.29, -5.65, 38.49], [-3.44, -6.84, 38.49], [-2.76, -5.64, 37.5], [-11.97, -6.84, 36.52], [-4.14, -5.63, 36.52], [-2.07, -4.45, 36.52], [-4.42, -2.84, 36.39], [-2.75, -5.64, 34.09], [-5.11, -1.64, 33.96], [-3.03, -2.85, 33.96], [-5.09, -4.03, 33.96], [-4.41, -2.84, 32.98], [-3.71, -4.04, 32.0], [-5.8, -2.83, 31.99], [-3.73, -1.64, 32.0], [-6.08, -5.64, 31.87], [-4.46, -2.84, 29.53], [-11.69, -7.05, 29.26], [-4.71, -5.78, 29.4], [-1.85, -3.92, 29.5], [-1.09, -2.77, 28.48], [-5.3, -1.22, 27.26], [-2.48, -2.74, 27.52], [-5.39, -4.45, 27.57], [-2.8, -5.41, 27.35]], "largest_force_eV_per_A": 0.063}, "run_times": ["structure search with the learned potential PET-MAD and D3 (244 atoms): 1,198 s on 16 vCPUs (AMD EPYC).", "r²SCAN+rVV10 potentials and edges of a bulk crystal in our DFT code, 2 runs (2 to 9 atoms): 4 to 5 s each on 16 vCPUs (AMD EPYC).", "HSE06 band edges of a bulk crystal in our DFT code, 2 runs (2 to 9 atoms): 7 to 10 s each on 16 vCPUs (AMD EPYC).", "r²SCAN+rVV10 relaxation of a slab in our DFT code, 3 runs (64 to 244 atoms): 51 to 680 s each on 16 vCPUs (AMD EPYC, Intel Xeon).", "r²SCAN+rVV10 single point of a slab in our DFT code, 3 runs (64 to 244 atoms): 31 to 292 s each on 16 vCPUs (AMD EPYC)."]}